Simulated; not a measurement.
{"material": "amorphous Si₄₅Al₃₂Y₂₃ oxide", "family": "silicate, aluminate and oxynitride glasses", "design": {"Al": 32, "Mg": 0, "Sr": 0, "La": 0, "Y": 23, "Sc": 0, "Ta": 0, "Ti": 0, "nitrogen": 0}, "nominal_atomic_percent": {"Si": 16.51, "Al": 11.74, "Y": 8.44, "O": 63.3}, "method": "One small cell of this glass, which a learned potential quenched from the melt. r²SCAN in the DFT code relaxed the atoms without spin, in a cell whose volume the potential had set, and HSE06 was run on the result. A gap lies between a cell's highest filled and lowest empty levels at Γ, so tail and defect states count. The formation energy is from the elements' crystals and O₂ and N₂ molecules, with no correction. The quench is many orders of magnitude faster than any real melt's, and the glass has no hydrogen or pores, so a deposited film may be denser or lighter. This composition may crystallise or unmix when it is really melted.", "check_against_measurements": "None of these values has been checked against measurements.", "atoms_in_the_cell": {"Al": 9, "O": 50, "Si": 13, "Y": 7}, "shows_crystalline_order": false, "formation_energy_ev_per_atom": -3.212, "r2scan_gap_ev": 4.73, "hse06_gap_ev": 5.786, "relaxation": {"converged": true, "steps": 8, "energy_change_ev": -0.096, "largest_force_left_ev_per_angstrom": 0.038}, "structure_from_the_learned_potential": {"cubic_cell_side_angstrom": 10.236, "positions_angstrom": {"Al": [[1.37, 3.739, 2.185], [7.547, 6.548, 2.167], [8.568, 8.765, 7.401], [1.342, 9.624, 2.832], [5.425, 8.311, 7.61], [4.098, 1.05, 1.588], [1.339, 1.206, 0.28], [8.981, 1.768, 9.353], [7.523, 1.63, 4.191]], "O": [[3.446, 2.861, 5.374], [9.376, 5.184, 5.547], [3.968, 4.808, 3.608], [4.68, 2.365, 0.435], [0.486, 0.249, 1.494], [5.509, 0.016, 1.358], [1.045, 6.713, 9.965], [5.78, 6.246, 2.217], [5.556, 6.635, 7.968], [9.912, 3.663, 2.722], [3.427, 8.098, 0.76], [0.942, 8.009, 2.17], [1.822, 5.042, 5.106], [7.654, 4.799, 1.633], [9.425, 10.07, 6.688], [7.279, 8.409, 1.872], [6.996, 0.09, 3.666], [7.684, 2.07, 8.175], [3.079, 3.215, 8.666], [6.824, 2.405, 5.574], [4.193, 5.216, 6.237], [3.854, 4.735, 0.758], [5.243, 1.569, 7.571], [2.997, 0.441, 0.144], [8.723, 7.54, 6.158], [2.717, 8.082, 4.266], [1.898, 2.701, 3.526], [2.791, 0.442, 2.78], [9.232, 1.546, 4.635], [6.696, 5.802, 5.719], [6.944, 9.132, 7.918], [1.437, 5.497, 2.029], [8.146, 0.394, 10.103], [4.498, 9.269, 8.815], [4.946, 8.777, 3.425], [1.112, 1.553, 5.997], [2.052, 2.819, 0.814], [4.49, 2.106, 3.038], [4.666, 8.578, 6.092], [0.534, 9.616, 4.418], [9.558, 8.298, 8.837], [1.887, 8.962, 8.918], [8.991, 2.926, 0.416], [7.449, 2.63, 2.732], [1.149, 7.103, 7.243], [3.548, 0.415, 5.079], [9.189, 6.773, 1.224], [6.149, 4.061, 7.568], [8.275, 6.664, 3.763], [0.436, 1.42, 9.078]], "Si": [[10.195, 0.501, 5.476], [3.366, 4.51, 5.064], [8.173, 6.26, 5.302], [5.642, 5.446, 6.915], [0.859, 7.701, 8.678], [6.501, 2.533, 7.134], [6.23, 9.43, 2.599], [8.542, 3.484, 1.833], [3.46, 3.412, 10.192], [3.962, 9.044, 4.75], [0.567, 6.661, 1.293], [3.208, 1.733, 4.008], [3.23, 9.115, 9.816]], "Y": [[9.144, 9.044, 0.773], [0.227, 3.429, 4.976], [6.153, 0.551, 9.357], [0.798, 7.088, 5.211], [5.524, 4.021, 2.162], [3.749, 6.752, 2.37], [3.014, 1.628, 7.244]]}}, "structure_relaxed_by_dft": {"cubic_cell_side_angstrom": 10.236, "positions_angstrom": {"Al": [[1.393, 3.76, 2.218], [7.565, 6.554, 2.169], [8.548, 8.744, 7.419], [1.341, 9.636, 2.817], [5.401, 8.313, 7.585], [4.099, 1.064, 1.573], [1.322, 1.251, 0.301], [8.992, 1.78, 9.361], [7.53, 1.6, 4.195]], "O": [[3.471, 2.851, 5.36], [9.369, 5.178, 5.5], [3.958, 4.826, 3.611], [4.695, 2.382, 0.425], [0.46, 0.309, 1.52], [5.52, 0.031, 1.353], [1.048, 6.671, 9.96], [5.792, 6.254, 2.253], [5.606, 6.639, 7.923], [9.928, 3.682, 2.746], [3.462, 8.143, 0.759], [0.914, 8.066, 2.076], [1.819, 5.01, 5.133], [7.651, 4.791, 1.68], [9.427, 10.029, 6.688], [7.263, 8.411, 1.85], [6.993, 0.062, 3.674], [7.69, 2.06, 8.171], [3.073, 3.225, 8.678], [6.838, 2.401, 5.57], [4.183, 5.212, 6.252], [3.883, 4.764, 0.763], [5.251, 1.583, 7.572], [2.975, 0.466, 0.128], [8.687, 7.489, 6.206], [2.709, 8.058, 4.232], [1.889, 2.678, 3.537], [2.797, 0.451, 2.749], [9.24, 1.519, 4.654], [6.674, 5.747, 5.644], [6.918, 9.143, 7.917], [1.444, 5.527, 2.048], [8.151, 0.401, 10.097], [4.445, 9.283, 8.769], [4.944, 8.757, 3.401], [1.099, 1.528, 6.042], [2.066, 2.851, 0.835], [4.496, 2.105, 3.03], [4.656, 8.55, 6.055], [0.544, 9.601, 4.421], [9.535, 8.286, 8.864], [1.835, 8.944, 8.974], [9.012, 2.928, 0.436], [7.482, 2.604, 2.741], [1.146, 7.129, 7.255], [3.535, 0.396, 5.051], [9.188, 6.769, 1.222], [6.164, 4.063, 7.563], [8.289, 6.719, 3.767], [0.443, 1.441, 9.085]], "Si": [[10.199, 0.472, 5.489], [3.37, 4.508, 5.066], [8.158, 6.253, 5.287], [5.657, 5.436, 6.884], [0.824, 7.683, 8.701], [6.513, 2.539, 7.131], [6.222, 9.429, 2.589], [8.562, 3.477, 1.858], [3.473, 3.437, 10.201], [3.95, 9.019, 4.72], [0.563, 6.667, 1.285], [3.218, 1.716, 3.99], [3.204, 9.135, 9.813]], "Y": [[9.148, 9.062, 0.806], [0.224, 3.404, 5.0], [6.163, 0.543, 9.344], [0.775, 7.046, 5.242], [5.548, 4.042, 2.186], [3.761, 6.758, 2.34], [3.045, 1.658, 7.242]]}}, "run_times": ["a learned potential's quench at 7 K/ps in LAMMPS, 4 melts to a run, 4 runs (398 to 403 atoms): 4,813 to 4,855 s each on 4 vCPUs (AMD EPYC).", "a learned potential's quench of 6 small cells in LAMMPS (79 atoms): 268 s on 4 vCPUs (Intel Xeon).", "r²SCAN relaxation, 6 runs (79 atoms): 21 to 41 s each on 16 vCPUs (AMD EPYC).", "r²SCAN single point, 6 runs (79 atoms): 6 to 16 s each on 16 vCPUs (AMD EPYC, Intel Xeon).", "HSE06 single point, 6 runs (79 atoms): 11 to 39 s each on 16 vCPUs (AMD EPYC, Intel Xeon)."]}